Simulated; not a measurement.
{"formula": "FrH2Cl3", "space_group": "C2/c", "property": "orbital make-up of the electronic states", "method": {"name": "r²SCAN+rVV10, with Löwdin's projections of the states", "program": "our DFT code", "known_error": "In our tests on 61 crystals, our DFT code and VASP agreed within 0.05 eV on a centre and 1 point on a share nine times in ten, but another choice of orbitals often changes a share by 10 to 60% of itself, and typically moves a centre by 0.1 eV, or by 0.3 for an early metal's d and 0.7 for a metal's p."}, "notes": ["Our DFT code projects the states on free atoms' orbitals, made orthogonal by Löwdin's method, and our own script averages over energy, so counts and shares are approximate.", "A shell's centre is the mean energy of the middle 80% of its filled states, over all its element's atoms, and its marks are the means around their 10% and 90% points. Its count includes its share of the bonds, so a formally empty shell has one too.", "Energies are from the valence-band top, and states are counted down to −12 eV, or −17 for Cl 3p. A shell may have gaps between its marks, so its centre is a mean and needn't be a level. Weight in a distant band can pull a mark far out, and the centre too.", "The shares of the highest filled and the lowest empty state are means over any states that are degenerate with them. Those within 0.3 eV can differ, since a flatter band nearby can outweigh that state.", "The values leave out spin–orbit coupling.", "The remaining notes are on the crystal's structure and ground state.", "Nearly all the compounds of Fr from which the hull is built are copies of like elements' compounds, so a missing competing phase is likelier than usual.", "The gap of a halide in r²SCAN+rVV10 is typically 25 to 35% too narrow, by our tests."], "caution": "Some of these results are doubtful; see the notes after them.", "structure": {"cell": {"a": 11.575, "b": 8.16, "c": 7.394, "beta": 123.17}, "sites": [["Fr", "4e", 0, 0.2014, 0.25], ["H", "8f", 0.127, 0.3724, 0.7603], ["Cl", "4e", 0, 0.7709, 0.25], ["Cl", "8f", 0.2082, 0.4788, 0.731]], "relaxed_in": "r²SCAN+rVV10", "starting_structure": "a guess, made by putting other elements into another crystal's structure, with its cell estimated from like compounds, by learned potentials and a fit to DFT's volumes"}, "values": {"filled_shells": {"H 1s": {"electrons_per_atom": 0.5, "centre_eV": -4.8, "lower_mark_eV": -5.3, "upper_mark_eV": -4.3}, "Cl 3p": {"electrons_per_atom": 5.5, "centre_eV": -1.31, "lower_mark_eV": -4.8, "upper_mark_eV": -0.3}}, "shares_within_0.3_eV_of_the_valence_band_top_percent": {"Cl 3p": 98, "the rest": 1}, "shares_within_0.3_eV_of_the_conduction_band_bottom_percent": {"H 1s": 7, "Cl 3p": 4, "the rest": 89}, "shares_of_the_highest_filled_state_percent": {"Cl 3p": 99, "the rest": 1}, "shares_of_the_lowest_empty_state_percent": {"H 1s": 7, "Cl 3p": 2, "the rest": 91}}, "ground_state": {"method": "r²SCAN+rVV10", "program": "our DFT code", "energy_above_hull_meV_per_atom": 0, "magnetic_order": "none"}, "notes_on_the_results": {"notes": ["The rest of the states lies in shells that aren't named, such as most elements' outer s, or in no orbital, as between the atoms. At the conduction-band bottom it is so large that the named shells are a poor description. Most metals' empty p shells aren't projected on, so their neighbours' counts and shares take in part of that weight.", "The remaining notes are on the crystal's structure and ground state.", "The crystal's relaxation moved far from the starting structure."]}, "run_times": {"this_property": ["Our DFT code, r²SCAN+rVV10 single point with density of states (12 atoms, 4×4×4 k-mesh, 9×9×9 k-mesh for the density of states): 17 s on 16 vCPUs (AMD EPYC)."]}}